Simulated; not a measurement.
{"formula": "RaMg(CO3)2", "space_group": "R-3m", "property": "Bader charges", "method": {"name": "r²SCAN, with Bader's analysis of the density", "program": "our DFT code", "known_error": "In our tests on over 100 crystals, our DFT code's and VASP's mean charges of an element differed by 0.01 e in the median, and by about 0.3 e at most, in perchlorates, where our DFT code's match a calculation with all the electrons."}, "notes": ["A Bader charge is not an oxidation state: in a salt it's usually smaller, and in an alloy it also counts how the atoms share the space.", "Our own script averages the atoms' charges, and gives any maximum of the density on a bond between two like atoms of a non-metal or metalloid to those atoms.", "The values leave out spin–orbit coupling.", "The remaining notes are on the crystal's structure and ground state.", "Nearly all the compounds of Ra from which the hull is built are copies of like elements' compounds, so a missing competing phase is likelier than usual.", "The gap in r²SCAN is typically 20 to 30% too narrow, by our tests."], "structure": {"cell": {"a": 5.076, "c": 16.905}, "sites": [["Ra", "3a", 0, 0, 0], ["Mg", "3b", 0, 0, 0.5], ["C", "6c", 0, 0, 0.2382], ["O", "18h", 0.146, 0.854, 0.2404]], "relaxed_in": "r²SCAN", "starting_structure": "a guess, made by putting other elements into another crystal's structure, with its cell estimated from like compounds, by learned potentials and a fit to DFT's volumes"}, "values": {"mean_charges_e": {"Ra": 1.72, "Mg": 1.79, "C": 2.37, "O": -1.38}, "mean_basin_volumes_Å3": {"Ra": 27.0, "Mg": 4.6, "C": 3.3, "O": 14.6}}, "ground_state": {"method": "r²SCAN", "program": "our DFT code", "energy_above_hull_meV_per_atom": 0, "magnetic_order": "none"}, "notes_on_the_results": {"notes": ["The remaining notes are on the crystal's structure and ground state.", "The crystal's relaxation began in space group R-3c with 20 atoms in the primitive cell, and ended within 0.03 Å of the higher symmetry of space group R-3m."]}, "run_times": {"this_property": ["Our DFT code, r²SCAN single point with Bader charges (10 atoms, 320 k-points): 15 s on 4 vCPUs (Intel Xeon)."]}}